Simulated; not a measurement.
{"property": "local vibrational modes of a defect", "host": "α-Al₂O₃", "formula": "Al2O3", "defect": "C on a site of Al paired with Cl on a site of O", "symbol": "C_Al–Cl_O", "charge": "+2", "space_group_of_the_host": "R-3c", "series": ["Local modes of C on a site of Al paired with another defect, in α-Al₂O₃", "Local modes of C_Al–Cl_O in α-Al₂O₃, by charge", "Local modes of C_Al–Cl_O(+2) across hosts"], "method": "Every value is calculated by DFT, and not measured, in the plane-wave PAW program VASP 6.6.1, and is in the meta-GGA r²SCAN unless it's under another method's name. The cell has 80 sites, on the lattice of r²SCAN in our DFT code, with one mean-value k-point, a cutoff of 500 eV and the PAW files Al, C_GW_new, Cl_GW and O_GW_new. Its charge has a uniform background, and its forces no correction for that. Each run began with a rough one in PBEsol, from neutral atoms, whose mismatch in charge can set off a BRMIX warning there. The form and spin that it starts from were the lowest at this charge in HSE06, in a search of many sites, shapes and spins in our DFT code, on an earlier build, in which this charge is stable for some Fermi levels. That leaves out states whose carrier spreads into the host's bands. Such a search misses a lower form in about 4% of cases. r²SCAN relaxed that start, and moved the light atom (C#1) by ±0.02 Å along three axes. The other force constants began as the perfect supercell's in r²SCAN, with guessed springs for new bonds. Those that a local mode needs were then calculated, by further moves along it, until at least 95% of it lay along calculated moves. That analysis is by our own code. To compare methods, the screened hybrid HSE06 and the GGAs PBEsol and RPBE were each set to relax the defect in that cell, and to move it there along the highest of those modes, up to three (only the highest of a degenerate set), allowing for a small change in their shape. All keep that one lattice. Each method's own would change its values. There is no dispersion term, spin–orbit coupling, temperature or zero-point expansion of the lattice.", "lab_check": "For modes of heavier atoms, r²SCAN passed a check against 45 measured lines in semiconductors, with none in an oxide. It found no mode for one. Its harmonic values of the rest were 2.0% off on average and 9% at worst, and its changes between defects in one host were 8% off, with the right sign in 269 of the 270 that were over 3%. HSE06 was about 2% off, and PBEsol and RPBE 3 to 4% too low. Over both H and heavier atoms, 45 isotope shifts were 4.6% off. Most of the measured lines were read in abstracts, reviews and tables, and no mode in a gap of the host's bands was among them.", "known_error": "In 95 defects in oxides, nitrides and other crystals with wide gaps, a cell of about twice this size changed local modes by 0.5% on average and 2.6% at most, but for one that relaxed otherwise. A 2×2×2 k-mesh changed those of about 120 defects by 0.2% on average and 3% at most. Harder PAW files at 950 eV changed 115 defects' modes by 0.5% on average and 7% at most. Moving every atom changed three defects' by at most 0.2%. A mode near a band's edge can count as local in one cell and not in another, and one can be missed if it's weakly localised, above all in a gap, or if it lies mostly on a displaced neighbour. Under 1,000 cm⁻¹ HSE06's values, which come from its forces, are now and then rough. ", "definitions": "A local mode here lies outside the perfect crystal's phonon bands (over 1% above their top, or in a gap and 2.5% clear of them), and has at least 30% of its kinetic energy on the light atoms and their neighbours. The defect's other atoms may have modes of their own, which are given apart, and only where they were calculated and lie over 2% above the bands. The point group is that of the atoms within about 3 Å of the defect, to 0.05 Å. Modes that it makes degenerate are given as one, at their mean, since the cell's shape and its k-points can split them, and can lower the point group too. Wavenumbers are harmonic unless they're called anharmonic, and are for each element's commonest isotope. Whether a mode shows in infrared absorption or Raman scattering isn't calculated. A light atom's force constants and own wavenumbers are with every other atom held, along its three principal axes, and aren't lines of a spectrum. Its quartiles are those of the wavenumbers among which its kinetic energy along that axis is shared once all atoms move. Inside the host's bands these are rough, since they rest mostly on the perfect crystal's force constants, and are no sharp lines. A small v is a vacancy.", "notes": ["In its shape's description a list of an atom's neighbours stops at twelve, so more can lie within its range of lengths."], "structure_in_r²SCAN": {"shape": "One C lies between the sites, with 3 O at 1.29 to 1.30 Å. One Cl lies 0.33 Å from a 4-fold site of O, with 3 Al at 2.15 to 2.26 Å, 1 C at 2.59 Å and 8 O at 2.61 to 2.79 Å. One Al lies between the sites, with 6 O at 1.81 to 2.02 Å. A 6-fold site of Al is empty, 1.34 Å from the C, 1.59 Å from the Cl and 4.23 Å from the Al. A 6-fold site of Al is empty, 1.31 Å from the C, 3.75 Å from the Cl and 1.58 Å from the Al. The two empty sites are 2.65 Å apart.", "point_group": "C1", "atoms_Å": {"C#1": "0.000 0.000 0.000", "O#2": "0.635 1.121 -0.023", "O#3": "-1.294 0.006 0.045", "O#4": "0.653 -1.118 0.044", "Cl#5": "-0.679 -1.182 -2.201", "Al#6": "-0.016 -0.031 2.892"}, "largest_force_left_eV/Å": 0.008}, "electrons_in_r²SCAN": {"net_spin_μB": 0, "least_gap_within_one_spin_at_the_k_point_eV": 4.25, "energies_of_other_net_spins_above_it_unrelaxed_eV": {"2 μB": 4.99}}, "top_of_the_host's_phonon_bands_in_r²SCAN": "877 cm⁻¹, from the force constants of a perfect cell of 190 sites. Those lack the long-range field of the longest longitudinal optical waves, which may lie higher, or in a gap. Without that field a gap among the optical bands can also close, and a mode in it then isn't listed.", "local_modes": [{"r²SCAN_wavenumber_cm⁻¹": 1466, "degeneracy": 1, "lies": "67% above the host's phonon bands", "motion": "It mainly stretches O#2–C#1.", "shares_of_its_kinetic_energy": {"C#1": 0.74, "O#2": 0.17, "O#3": 0.04, "O#4": 0.03}, "moves_for_a_longest_of_1": {"C#1": "-0.51 -0.86 0.02", "O#2": "0.21 0.36 -0.01", "O#3": "0.19 0.07 -0.02", "O#4": "-0.03 0.18 0.00"}, "changes_of_bonds_with_those_moves": {"C#1–O#2": 1.42, "C#1–O#3": -0.7, "C#1–O#4": -0.65}, "direction_of_C#1's_move": "89° from the c axis", "isotopes_in_r²SCAN": [{"change": "¹³C in place of ¹²C at C#1", "wavenumber_cm⁻¹": 1423, "shift_cm⁻¹": -42.4}, {"change": "¹⁸O in place of ¹⁶O at O#2", "wavenumber_cm⁻¹": 1452, "shift_cm⁻¹": -13.3}], "by_method_cm⁻¹": {"r²SCAN": 1466, "HSE06": 1505, "PBEsol": 1461, "RPBE": 1447}, "methods'_range_as_%_of_their_mean": 3.9}, {"r²SCAN_wavenumber_cm⁻¹": 1434, "degeneracy": 1, "lies": "63% above the host's phonon bands", "shares_of_its_kinetic_energy": {"C#1": 0.74, "O#4": 0.12, "O#3": 0.12}, "moves_for_a_longest_of_1": {"C#1": "-0.86 0.52 0.00", "O#2": "0.07 -0.05 -0.01", "O#3": "0.34 -0.04 -0.01", "O#4": "0.22 -0.27 0.02"}, "changes_of_bonds_with_those_moves": {"C#1–O#3": -1.2, "C#1–O#4": 1.22}, "direction_of_C#1's_move": "90° from the c axis", "isotopes_in_r²SCAN": [{"change": "¹³C in place of ¹²C at C#1", "wavenumber_cm⁻¹": 1392, "shift_cm⁻¹": -41.5}], "by_method_cm⁻¹": {"r²SCAN": 1434, "HSE06": 1476, "PBEsol": 1430, "RPBE": 1414}, "methods'_range_as_%_of_their_mean": 4.3}, {"r²SCAN_wavenumber_cm⁻¹": 1074, "degeneracy": 1, "lies": "22% above the host's phonon bands", "motion": "It's mostly a motion of other atoms, with under a tenth of its kinetic energy on C#1.", "shares_of_its_kinetic_energy": {"O#2": 0.33, "O#3": 0.33, "O#4": 0.33}, "moves_for_a_longest_of_1": {"C#1": "0.03 0.07 0.00", "O#2": "0.50 0.86 -0.02", "O#3": "-1.00 -0.05 0.04", "O#4": "0.51 -0.85 0.04"}, "changes_of_bonds_with_those_moves": {"C#1–O#2": 0.93, "C#1–O#3": 1.03, "C#1–O#4": 1.03}, "by_method_cm⁻¹": {"r²SCAN": 1074, "HSE06": 1103, "PBEsol": 1062, "RPBE": 1057}, "methods'_range_as_%_of_their_mean": 4.3}], "light_atoms_in_r²SCAN": [{"atom": "C#1", "neighbours_Å": {"O#2": 1.289, "O#3": 1.295, "O#4": 1.295}, "principal_axes": [{"axis": "-0.50 -0.87 0.02", "force_constant_eV/Å²": 72.5, "own_wavenumber_cm⁻¹": 1282, "quartiles_cm⁻¹": [840, 1470, 1470]}, {"axis": "-0.87 0.50 0.00", "force_constant_eV/Å²": 69.4, "own_wavenumber_cm⁻¹": 1254, "quartiles_cm⁻¹": [820, 1430, 1430]}, {"axis": "0.01 0.02 1.00", "force_constant_eV/Å²": 22.7, "own_wavenumber_cm⁻¹": 717, "quartiles_cm⁻¹": [600, 800, 810]}]}], "bonds_by_method_Å": {"mean from C#1 to O#2, O#3 and O#4": {"r²SCAN": 1.293, "HSE06": 1.287, "PBEsol": 1.296, "RPBE": 1.3}}, "host_crystal": {"primitive_cell_Å": ["-4.7596 0.0000 0.0000", "2.3798 -4.1219 0.0000", "-2.3798 1.3740 4.3321"], "supercell_matrices": {"80 sites": [[-2, -2, 0], [-2, 0, 0], [0, 0, -2]]}}, "run_times": ["r²SCAN relaxation, force constants and local modes, in VASP, in the small cell (80 atoms): 2,193 s on 16 vCPUs (AMD EPYC).", "HSE06 relaxation and displacements, in VASP, in the small cell (80 atoms): 1,755 s on 16 vCPUs (AMD EPYC).", "PBEsol relaxation and displacements, in VASP, in the small cell (80 atoms): 258 s on 16 vCPUs (AMD EPYC).", "RPBE relaxation and displacements, in VASP, in the small cell (80 atoms): 287 s on 16 vCPUs (AMD EPYC).", "r²SCAN single point at another spin, in VASP, in the small cell (80 atoms): 161 s on 16 vCPUs (AMD EPYC)."]}